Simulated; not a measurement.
{"reaction": "Ir(acac)(cod) + Al(CH3)2Cl → Ir(cod)Cl + Al(acac)(CH3)2", "what": "Exchange of ligands in the gas: acac on Ir changes places with Cl on the Al of Al(CH3)2Cl.", "abbreviations": {"acac": "acetylacetonate, C5H7O2", "cod": "1,5-cyclooctadiene, C8H12"}, "about": "One reaction of two uncharged molecules in the gas. The first is a precursor for atomic layer or chemical vapour deposition, a fragment of one or the product of its earlier exchanges, and the other a co-reactant, etchant, by-product or radical that it may meet. Such reactions run where doses overlap, and are only analogues of those on a surface. The reaction was listed by rule, so the same pair may react faster in another way, and its molecules may never have been made. Each is taken as a monomer, though some, such as BH3 and many of Al's, dimerise. Formulas show which atoms are joined, and no multiple bonds.", "method": {"program": "PySCF 2.15.1, in Gaussian basis sets with density fitting. Elements beyond Kr have scalar-relativistic core potentials, and lighter ones no relativity.", "search": "The learned potential OrbMol-v2 searched each molecule's shapes, conformers and spins. It sought the path from random guesses with the bonds half made, and by drawing the free molecules together, and followed each saddle down on both sides. Isomers of one complex are taken to interconvert freely.", "structures": "The lowest few forms of each molecule and the lowest path's saddles were relaxed in ωB97X-D3(BJ), in def2-TZVP with def2-SVP on C and H. So were that path's intermediates, and the reactants' complex and the deepest one where the potential binds them by over 34 kJ/mol, in one whole spin. That functional also gave the harmonic vibrations (by finite differences), the dipoles, the Mayer bond orders and the Hirshfeld charges, whose free atoms are spherical, spin-restricted Hartree–Fock ones.", "energies": "Single points on those structures in def2-TZVPD, with no counterpoise correction. ωB97M-V is the main method, and each molecule has the spin that is lowest in it. Open shells are unrestricted, and so is a singlet saddle, pair's complex or molecule with a partly filled d shell, where ωB97X-D3(BJ) finds that lower. Those states were tested for stability only in that functional, from which the others start. The d⁰ molecules of Cr, Ru and Os were tested too, unless a doubt says otherwise, but are taken as open shells only where all four functionals prefer that by 8 kJ/mol or more, since exact exchange favours it. Other singlet molecules are restricted and untested. r²SCAN has no exact exchange, and usually puts barriers too low. Spin–orbit coupling is left out, but for the levels of free O, OH and halogen atoms, which are from separate first-order PBE0 runs in our DFT code.", "thermal_terms": "Ideal gases at 1 bar, of rigid rotors with unscaled harmonic vibrations, each in one conformer. The entropy of modes under about 100 cm⁻¹ is damped by Grimme's formula. All the methods share these terms.", "rates": "Transition-state theory from the free reactants over each saddle, with Eckart's tunnelling. That is in series with their meeting, as hard spheres 5 Å across, and with the products' parting, by detailed balance with such a meeting (or for a single product, with its falling apart at kT/h). They're forward rates, in the limit of high pressure, with any complex in a steady state. An error of 10 kJ/mol changes one eightfold at 300 °C. The shared entropies' error can be tenfold too, and isn't in the spread."}, "known_errors": ["Against measurements on small molecules, ωB97M-V missed three of our five marks. Its reaction enthalpies are off by 7 kJ/mol on average (8%) in 27 cases with no transition metal, which passed, and by 20 (24%) in 14 with one, which missed. Its 16 rates of abstraction are off threefold on average, which passed. Its 12 other rates are off twentyfold, and their changes between like cases by 106%, which missed. The worst are its only two of transition metals: Ti(NMe2)4 with NH3 is ten million times too slow, for no known reason, and Fe(CO)4 with H2, which changes spin, 20,000 times too fast. Its 20 activation energies are off by 7 kJ/mol (42%), which missed. In that order CCSD(T), which lacks that Ti case, is off by 6%, 16%, elevenfold, eightfold and 21%. Four more cases have no calculated rate. Nearly all the rates are of silanes and germanes, and none is of Mo, W, Ru, Rh or Ir, nor of an exchange between centres, a silylation, an addition to an oxo or a transfer of O.", "In 47 random cases with a rate, most of them small, a separate search from other random starts gave one over ten times higher in 1 (2%), by 300,000 times, and over ten times lower in 2.", "DFT refines only the potential's lowest saddle for a stage, unless that fails. "], "molecules": {"Ir(acac)(cod)": {"spin": "singlet", "reacting_bonds": ["Ir–O 2.06 Å, order 0.44; summed over that group's 2 donor atoms, 0.87"], "charges_e": ["Ir +0.20"], "dipole_D": 1.87, "symmetry_number": 2}, "Al(CH3)2Cl": {"spin": "singlet", "reacting_bonds": ["Al–Cl 2.11 Å, order 1.14"], "charges_e": ["Al +0.58"], "dipole_D": 2.18, "symmetry_number": 2}, "Ir(cod)Cl": {"spin": "singlet", "reacting_bonds": ["Ir–Cl 2.29 Å, order 0.84"], "charges_e": ["Ir +0.24"], "dipole_D": 4.66, "symmetry_number": 1}, "Al(acac)(CH3)2": {"spin": "singlet", "reacting_bonds": ["Al–O 1.85 Å, order 0.67; summed over that group's 2 donor atoms, 1.34"], "charges_e": ["Al +0.50"], "dipole_D": 4.59, "symmetry_number": 2}}, "reaction_enthalpy_at_298_K_kJ_mol": {"ωB97M-V": -23.1, "PW6B95-D3(BJ)": -33.3, "PBE0-D3(BJ)": -29.5, "r²SCAN-D4": -27.1, "range": "10.2 kJ/mol, 36% of their mean size", "signs": "agree"}, "of_which_zero_point_kJ_mol": -0.2, "reaction_entropy_at_298_K_J_mol_K": 10.0, "ωB97M-V_reaction_free_energy_at_1_bar_kJ_mol": {"100 °C": -27.0, "200 °C": -28.4, "300 °C": -29.9, "400 °C": -31.4}, "paths": [{"whole_spin": "singlet", "tries": 96, "path": "The lowest found. A lower one may exist.", "stages": [{"no_saddle_in_DFT": "On the potential the free reactants can fall together into an intermediate with both the old and the new bonds with no barrier. ωB97X-D3(BJ) single points at 18 places on that approach, from +6 to -103 kJ/mol over those molecules in their lowest spins, rise by 5 kJ/mol, so there may be a barrier of up to about that, but a search from their top found no saddle of this reaction."}, {"saddle_between": "an intermediate with both the old and the new bonds and the products' complex, by descents on the potential, whose saddle is like this one", "imaginary_mode_cm-1": "87i", "enthalpy_over_the_free_reactants_at_298_K_kJ_mol": {"ωB97M-V": -85.3, "PW6B95-D3(BJ)": -91.1, "PBE0-D3(BJ)": -82.3, "r²SCAN-D4": -82.0, "range": "9.1 kJ/mol, 11% of their mean size", "signs": "agree"}, "of_which_zero_point_kJ_mol": 5.3, "entropy_at_298_K_J_mol_K": -209.1, "parting": ["Ir–O 2.11 Å, order 0.28", "Al–Cl 2.42 Å, order 0.54"], "forming": ["Ir–Cl 2.37 Å, order 0.53", "Al–O 1.85 Å, order 0.66; summed over that group's 2 donor atoms, 0.81"], "charge_on_the_first_reactants_atoms_e": 0.17, "structure_Å": "Ir 0.00 0.00 0.00; C -2.30 -2.05 -1.53; H -2.13 -1.99 -0.44; H -3.28 -2.48 -1.74; H -1.52 -2.70 -1.95; C -2.16 -0.67 -2.13; O -1.19 0.07 -1.74; C -3.07 -0.25 -3.11; H -3.82 -0.95 -3.46; C -3.02 1.04 -3.67; C -3.93 1.40 -4.82; H -4.55 2.26 -4.53; H -3.31 1.72 -5.67; H -4.57 0.56 -5.12; O -2.26 1.97 -3.27; C 1.65 -0.80 -0.98; H 1.46 -0.75 -2.06; C 0.98 -1.84 -0.28; H 0.36 -2.52 -0.88; C 1.51 -2.45 1.02; H 1.27 -3.53 1.04; H 2.61 -2.40 1.03; C 0.91 -1.76 2.25; H 1.57 -1.85 3.13; H -0.03 -2.27 2.52; C 0.57 -0.31 1.98; H -0.20 0.11 2.64; C 1.46 0.62 1.36; H 1.28 1.68 1.58; C 2.88 0.29 0.94; H 3.29 -0.50 1.60; H 3.53 1.17 1.10; C 2.94 -0.14 -0.54; H 3.08 0.75 -1.17; H 3.80 -0.80 -0.73; Al -1.28 2.46 -1.77; C -2.20 4.16 -1.40; H -2.19 4.82 -2.29; H -1.73 4.71 -0.57; H -3.26 4.01 -1.13; C 0.64 2.50 -2.17; H 0.85 3.35 -2.84; H 1.00 1.58 -2.67; H 1.24 2.65 -1.26; Cl -1.55 1.72 0.52"}], "lowest_complexes_found": [{"what": "the products' complex", "enthalpy_over_the_free_reactants_at_298_K_kJ_mol": {"ωB97M-V": -165.9, "PW6B95-D3(BJ)": -172.5, "PBE0-D3(BJ)": -166.0, "r²SCAN-D4": -163.5, "range": "9.0 kJ/mol, 5% of their mean size", "signs": "agree"}, "entropy_at_298_K_J_mol_K": -203.3, "parting": ["Ir–O 3.37 Å, order 0.00", "Al–Cl 2.50 Å, order 0.47"], "forming": ["Ir–Cl 2.36 Å, order 0.58", "Al–O 1.86 Å, order 0.69; summed over that group's 2 donor atoms, 1.36"], "other_bonds_between_the_two": ["Ir–Al 2.50 Å, order 0.47", "Ir–C 2.11 Å, order 0.75"], "charge_on_the_first_reactants_atoms_e": 0.09}, {"what": "an intermediate with both the old and the new bonds", "enthalpy_over_the_free_reactants_at_298_K_kJ_mol": {"ωB97M-V": -92.7, "PW6B95-D3(BJ)": -92.8, "PBE0-D3(BJ)": -88.8, "r²SCAN-D4": -88.6, "range": "4.2 kJ/mol, 5% of their mean size", "signs": "agree"}, "entropy_at_298_K_J_mol_K": -181.4, "parting": ["Ir–O 2.12 Å, order 0.32", "Al–Cl 2.29 Å, order 0.68"], "forming": ["Ir–Cl 2.43 Å, order 0.42", "Al–O 1.81 Å, order 0.71"], "charge_on_the_first_reactants_atoms_e": 0.13}]}], "rates": {"°C": [100, 200, 300, 400], "log10_rate_constant_cm3_per_molecule_and_s": {"ωB97M-V": [-9.6, -9.5, -9.7, -10.3], "PW6B95-D3(BJ)": [-9.6, -9.5, -9.6, -9.9], "PBE0-D3(BJ)": [-9.6, -9.6, -9.8, -10.5], "r²SCAN-D4": [-9.6, -9.6, -9.8, -10.5], "range": [0.0, 0.1, 0.2, 0.6]}, "ωB97M-V_log10_chance_per_collision": [0.0, 0.0, -0.2, -0.8], "ωB97M-V_limited_at_300_°C_by": "the reactants' meeting, so this is only a ceiling, and the need to line up can make the real rate far lower", "ωB97M-V_tunnelling_factor_at_the_highest_saddle": [1.0, 1.0, 1.0, 1.0]}, "doubts": ["Some of these results are doubtful; see the notes after them."], "notes_on_the_results": {"doubts": ["A stage of the singlet path has no saddle in DFT, and its rate takes that stage to be no bottleneck.", "Its highest saddle lies below the free reactants in electronic energy, where transition-state theory overstates the rate.", "At 100 °C and 1 bar a complex's free energy in ωB97M-V is 63 kJ/mol under both the free reactants' and the products'. So once collisions have cooled it the pair can be held there, and the products may come far more slowly than this rate, which counts only free reactants."]}, "run_times": ["search over shapes, conformers and spins, with the learned potential OrbMol-v2 (35 atoms): 185 s on 16 vCPUs (AMD EPYC).", "ωB97X-D3(BJ) relaxations and vibrations, and single points in four functionals, in PySCF (35 atoms): 6,619 s on 16 vCPUs (AMD EPYC).", "search over shapes, conformers and spins, with the learned potential OrbMol-v2, 3 runs (10 to 23 atoms): 28 to 71 s each on 4 vCPUs (AMD EPYC, Intel Xeon).", "ωB97X-D3(BJ) relaxations and vibrations, and single points in four functionals, in PySCF (10 atoms): 141 s on 4 vCPUs (AMD EPYC).", "ωB97X-D3(BJ) relaxations and vibrations, and single points in four functionals, in PySCF, 2 runs (22 to 23 atoms): 1,598 to 1,727 s each on 8 vCPUs (AMD EPYC).", "search for a reaction's path, with the learned potential OrbMol-v2 (45 atoms): 3,386 s on 16 vCPUs (AMD EPYC).", "ωB97X-D3(BJ) single points along a path, and a saddle search from its top, in PySCF (45 atoms): 54,444 s on 32 vCPUs (AMD EPYC).", "ωB97X-D3(BJ) saddle search and vibrations, and single points in four functionals, in PySCF (45 atoms): 11,368 s on 32 vCPUs (AMD EPYC).", "ωB97X-D3(BJ) relaxation of a complex, its vibrations, and single points in four functionals, in PySCF, 3 runs (45 atoms): 16,133 to 21,743 s each on 32 vCPUs (AMD EPYC, Intel Xeon)."]}